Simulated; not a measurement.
{"material": "P4₁2₁2 SiO₂(101) on R-3c Ga₂O₃(0001)", "family": "junctions of semiconductors and insulators", "design": {"substrate": "Ga2O3 R-3c", "film": "SiO2 P4_12_12", "fit": 1}, "method": "One abrupt interface between two stoichiometric slabs in vacuum, at 0 K, with the film strained to the substrate. Each crystal was relaxed beforehand in r²SCAN+rVV10 in VASP. The learned potential PET-MAD ranked its faces and endings, and with D3 chose the arrangement, and but for a ferromagnet set the film's thinning and inner displacements and each slab's far face, which DFT holds as they are. r²SCAN+rVV10 in our DFT code (PAW, 480 eV, dipole correction) relaxed up to 6 Å on each side of the interface, and the same atoms of each slab alone, for up to three pairs of endings. The values are those of the pair with the highest work of separation less what its two cuts cost in the potential. Band edges are those of the unstrained bulk crystals in HSE06, plus any spin–orbit shift from r²SCAN in VASP, lined up by the atoms' potentials in each slab's middle, and followed to the interface along any field there.", "check_against_measurements": {"summary": "The valence offsets were compared with published measurements on 103 pairs, whatever face was measured, and the conduction offsets on 40, many of them derived from measured gaps. They were 0.91 and 0.93 eV off (root mean square). Half of the valence offsets were within 0.38 eV, but 19 missed by over 1 eV, and the worst by 3.9 eV. Sorted afterwards, those with a face that is said to be made neutral by a partly filled plane, or with a warning of a field, did no better than predicting no change, and those with a gap of over 6 eV were about 1.2 eV off. The work and the dipole are unchecked. About a fifth of the library was added after this comparison: most of its magnets, ordered alloys and semimetals, every crystal of over 24 atoms, and those with Pr, Nd or a noble gas.", "properties": {"valence offset": {"bar": "missed, with a mean error in a change of 0.92 eV, against a bar of 0.35 and 1.76 for predicting no change", "least_change_taken_as_resolved": "0.95 eV"}, "conduction offset": {"bar": "missed, with a mean error in a change of 0.70 eV, against a bar of 0.35 and 1.42 for predicting no change", "least_change_taken_as_resolved": "0.95 eV"}}}, "warnings": ["Nothing tests whether the two crystals would react, or whether this interface could be grown. Other faces, endings or oxygen contents can give very different values."], "caution": "Some of these results are doubtful; see the notes after them.", "substrate": {"formula": "Ga2O3", "space_group": "R-3c", "lattice_lengths_A": [4.985, 4.985, 13.421], "face": "(0001)", "cells_in_the_ending": 1, "outer_planes_before_relaxing": "Ga, O₃ at 0.8 Å, Ga at 1.6 Å, Ga at 2.2 Å", "hse06_gap_eV": 4.63, "spin_orbit_coupling_included": true, "bare_ionisation_energy_eV": 7.95, "bare_electron_affinity_eV": 3.31}, "film": {"formula": "SiO2", "space_group": "P4_12_12", "lattice_lengths_A": [4.954, 4.954, 6.855], "face": "(101)", "cells_in_the_ending": 1, "outer_planes_before_relaxing": "O, SiO at 1.5 Å, SiO₂ at 2.0 Å, SiO₂ at 2.5 Å", "hse06_gap_eV": 7.56, "spin_orbit_coupling_included": false, "bare_ionisation_energy_eV": 11.64, "bare_electron_affinity_eV": 4.08}, "fit": "1 cell of SiO₂(101) on 2 of Ga₂O₃(0001), with [010] along [1-210], in 43.1 Å² and 140 atoms; the film is strained by +2.1% and +0.6% in the plane and +0.2% along its normal", "values": {"valence_offset_eV": 0.35, "conduction_offset_eV": 3.27, "work_of_separation_J_per_m2": 2.16, "shortest_distance_across_A": 1.62, "interface_dipole_eV": 4.04, "alignment": "staggered (type II), with the lower conduction edge in Ga₂O₃ and the higher valence edge in SiO₂"}, "standard_errors": {"valence_offset_eV": 0.11, "conduction_offset_eV": 0.11}, "definitions": {"valence_offset_eV": "The film's valence edge less the substrate's.", "conduction_offset_eV": "The film's conduction edge less the substrate's.", "work_of_separation_J_per_m2": "The energy to part the interface into two relaxed slabs, with the film still strained.", "shortest_distance_across_A": "The shortest distance between an atom of the substrate and one of the film.", "interface_dipole_eV": "How far joining raises the film's levels against the substrate's, from where a common vacuum level puts them.", "standard_errors": "Rough allowances for tied endings, a field in a slab or charge in r²SCAN's bands. They aren't statistical, and leave out the method's own error."}, "search": ["the learned potential PET-MAD, with D3's dispersion, relaxed 32 placings, and has a work of separation of 2.13 J/m² for this one", "Ga₂O₃ ends, before relaxing and in one cell of its face, in Ga, O₃ at 0.8 Å, Ga at 1.6 Å, Ga at 2.2 Å", "SiO₂ ends, before relaxing and in one cell of its face, in O, SiO at 1.5 Å, SiO₂ at 2.0 Å, SiO₂ at 2.5 Å"], "other_endings": [], "bonding": "shortest distance across 1.62 Å (Si–O, the film's atom first); contacts within 1.17 times their covalent radii and 0.7 Å of both atoms' shortest: Si–O 2.3 per nm² at 1.62 Å, O–Ga 2.3 per nm² at 1.77 Å", "structure": {"cell_A": [[4.985, 0.0, 0.0], [0.0, 8.635, 0.0], [0.0, 0.0, 51.84]], "symbols": "Ga O O O Ga Ga O O O Ga Ga O O O Ga Ga O O O Ga Ga O O O Ga Ga O O O Ga Ga O O O Ga Ga O O O Ga Ga O O O Ga Ga O O O Ga Ga O O O Ga Ga O O O Ga Ga O O O Ga Ga O O O Ga Ga O O O Ga Ga O O O Ga O Si O O Si O O Si O O Si O O Si O O Si O O Si O O Si O O Si O O Si O O Si O O Si O O Si O O Si O O Si O O Si O O Si O O Si O O Si O O Si O", "substrate_atoms": 80, "positions_from_the_learned_potential_A": [[4.99, 2.88, 6.82], [1.77, 2.94, 6.95], [4.05, 4.38, 6.95], [4.15, 1.32, 6.95], [2.49, 1.44, 7.84], [2.49, 4.32, 8.19], [3.26, 2.78, 9.19], [0.95, 1.43, 9.19], [3.27, 0.11, 9.19], [4.98, 2.88, 10.05], [2.49, 1.44, 10.61], [4.23, 1.57, 11.44], [1.51, 2.88, 11.44], [4.23, 4.19, 11.44], [2.49, 4.32, 12.27], [4.99, 2.88, 12.85], [0.76, 1.31, 13.68], [0.98, 4.32, 13.68], [3.25, 3.01, 13.68], [2.49, 1.44, 14.5], [2.49, 4.32, 15.09], [1.74, 0.13, 15.92], [4.01, 1.44, 15.92], [1.74, 2.75, 15.92], [4.99, 2.88, 16.74], [2.49, 1.44, 17.33], [0.76, 4.17, 18.14], [3.46, 2.87, 18.17], [0.76, 1.57, 18.18], [2.49, 4.32, 18.89], [0.05, 2.8, 19.6], [1.75, 2.96, 20.54], [4.16, 4.3, 20.36], [4.21, 1.29, 20.42], [2.5, 1.34, 21.5], [2.74, 4.21, 21.63], [3.22, 2.75, 22.69], [0.89, 1.29, 22.74], [3.33, 8.63, 22.64], [4.78, 2.45, 23.54], [2.49, 7.2, 6.82], [4.26, 7.26, 6.95], [1.55, 0.06, 6.95], [1.66, 5.63, 6.95], [4.98, 5.76, 7.84], [4.98, 0.0, 8.19], [0.77, 7.09, 9.19], [3.44, 5.75, 9.19], [0.78, 4.42, 9.19], [2.49, 7.2, 10.05], [4.99, 5.76, 10.61], [1.74, 5.89, 11.44], [4.01, 7.2, 11.44], [1.74, 8.51, 11.44], [4.99, 8.64, 12.27], [2.49, 7.2, 12.85], [3.25, 5.63, 13.68], [3.47, 8.64, 13.68], [0.76, 7.33, 13.68], [4.99, 5.76, 14.5], [4.99, 8.64, 15.09], [4.23, 4.45, 15.92], [1.51, 5.76, 15.92], [4.23, 7.07, 15.92], [2.49, 7.2, 16.74], [4.99, 5.76, 17.33], [3.24, 8.51, 18.14], [0.98, 7.19, 18.17], [3.25, 5.88, 18.14], [4.96, 0.01, 18.99], [2.46, 7.21, 19.56], [4.21, 7.31, 20.31], [1.52, 0.0, 20.41], [1.75, 5.55, 20.37], [0.01, 5.85, 21.19], [0.02, 8.56, 21.79], [0.82, 6.97, 22.48], [3.53, 5.61, 22.5], [0.32, 3.54, 24.82], [2.55, 7.05, 23.17], [0.08, 1.26, 45.02], [4.68, 0.52, 43.74], [4.83, 7.47, 43.72], [3.12, 0.66, 43.21], [2.68, 4.53, 42.84], [4.19, 4.96, 42.91], [1.66, 5.71, 42.96], [0.15, 6.32, 42.69], [0.59, 0.99, 42.4], [2.23, 3.09, 42.54], [2.11, 1.41, 42.25], [0.05, 6.73, 41.15], [2.55, 1.26, 40.72], [4.84, 6.28, 39.61], [0.18, 4.7, 39.58], [3.31, 6.56, 39.19], [2.86, 1.67, 39.2], [4.38, 2.2, 39.09], [1.89, 2.87, 38.73], [0.37, 3.4, 38.62], [0.82, 7.14, 38.64], [2.67, 0.36, 38.26], [2.35, 7.41, 38.21], [0.06, 3.84, 37.11], [2.55, 6.9, 36.7], [4.84, 3.33, 35.59], [0.18, 1.74, 35.54], [3.31, 3.6, 35.16], [2.86, 7.34, 35.18], [4.38, 7.87, 35.07], [1.89, 8.54, 34.71], [0.37, 0.44, 34.6], [0.82, 4.18, 34.61], [2.67, 6.04, 34.24], [2.35, 4.45, 34.18], [0.06, 0.88, 33.08], [2.55, 3.93, 32.67], [4.84, 0.36, 31.57], [0.18, 7.41, 31.51], [3.31, 0.64, 31.14], [2.86, 4.38, 31.15], [4.38, 4.91, 31.04], [1.89, 5.58, 30.68], [0.37, 6.11, 30.57], [0.82, 1.21, 30.59], [2.66, 3.08, 30.23], [2.36, 1.5, 30.16], [0.01, 6.51, 29.06], [2.63, 1.07, 28.63], [4.48, 6.29, 27.55], [4.56, 4.73, 27.13], [2.97, 6.85, 27.46], [2.49, 1.65, 27.13], [3.87, 2.25, 26.58], [1.37, 2.81, 27.15], [0.04, 3.37, 26.41], [0.46, 7.14, 26.59], [2.12, 0.42, 26.16], [2.02, 7.43, 26.26], [2.5, 6.74, 24.92]], "relaxed_positions_A": [[4.99, 2.88, 6.82], [1.77, 2.94, 6.95], [4.05, 4.38, 6.95], [4.15, 1.32, 6.95], [2.49, 1.44, 7.84], [2.49, 4.32, 8.19], [3.26, 2.78, 9.19], [0.95, 1.43, 9.19], [3.27, 0.11, 9.19], [4.98, 2.88, 10.05], [2.49, 1.44, 10.61], [4.23, 1.57, 11.44], [1.51, 2.88, 11.44], [4.23, 4.19, 11.44], [2.49, 4.32, 12.27], [4.99, 2.88, 12.85], [0.76, 1.31, 13.68], [0.98, 4.32, 13.68], [3.25, 3.01, 13.68], [2.49, 1.44, 14.5], [2.49, 4.32, 15.09], [1.74, 0.13, 15.92], [4.01, 1.44, 15.92], [1.74, 2.75, 15.92], [4.99, 2.88, 16.74], [2.49, 1.44, 17.33], [0.76, 4.17, 18.13], [3.46, 2.87, 18.16], [0.76, 1.57, 18.16], [2.48, 4.32, 18.89], [0.04, 2.81, 19.6], [1.75, 2.97, 20.51], [4.16, 4.31, 20.35], [4.2, 1.3, 20.4], [2.49, 1.36, 21.48], [2.73, 4.23, 21.62], [3.21, 2.76, 22.66], [0.89, 1.31, 22.71], [3.33, 8.65, 22.62], [4.76, 2.43, 23.53], [2.49, 7.2, 6.82], [4.26, 7.26, 6.95], [1.55, 0.06, 6.95], [1.66, 5.63, 6.95], [4.98, 5.76, 7.84], [4.98, 0.0, 8.19], [0.77, 7.09, 9.19], [3.44, 5.75, 9.19], [0.78, 4.42, 9.19], [2.49, 7.2, 10.05], [4.99, 5.76, 10.61], [1.74, 5.89, 11.44], [4.01, 7.2, 11.44], [1.74, 8.51, 11.44], [4.99, 8.64, 12.27], [2.49, 7.2, 12.85], [3.25, 5.63, 13.68], [3.47, 8.64, 13.68], [0.76, 7.33, 13.68], [4.99, 5.76, 14.5], [4.99, 8.64, 15.09], [4.23, 4.45, 15.92], [1.51, 5.76, 15.92], [4.23, 7.07, 15.92], [2.49, 7.2, 16.74], [4.99, 5.76, 17.33], [3.24, 8.5, 18.13], [0.98, 7.2, 18.16], [3.25, 5.88, 18.14], [4.96, 0.01, 18.98], [2.46, 7.21, 19.56], [4.22, 7.32, 20.3], [1.52, 0.02, 20.39], [1.75, 5.56, 20.35], [0.01, 5.86, 21.19], [0.02, 8.57, 21.78], [0.83, 6.99, 22.47], [3.53, 5.63, 22.49], [0.24, 3.5, 24.84], [2.55, 7.07, 23.17], [0.05, 1.24, 45.04], [4.64, 0.5, 43.76], [4.8, 7.45, 43.74], [3.08, 0.64, 43.23], [2.65, 4.51, 42.86], [4.16, 4.94, 42.93], [1.63, 5.69, 42.98], [0.12, 6.3, 42.71], [0.56, 0.97, 42.42], [2.2, 3.07, 42.57], [2.08, 1.39, 42.27], [0.02, 6.71, 41.17], [2.52, 1.24, 40.74], [4.81, 6.26, 39.63], [0.14, 4.68, 39.6], [3.28, 6.54, 39.21], [2.83, 1.65, 39.22], [4.35, 2.18, 39.11], [1.86, 2.85, 38.76], [0.34, 3.38, 38.65], [0.79, 7.12, 38.66], [2.64, 0.34, 38.29], [2.32, 7.39, 38.23], [0.03, 3.82, 37.13], [2.52, 6.88, 36.72], [4.81, 3.31, 35.61], [0.14, 1.72, 35.56], [3.28, 3.58, 35.18], [2.83, 7.32, 35.2], [4.35, 7.85, 35.09], [1.86, 8.52, 34.73], [0.34, 0.42, 34.62], [0.79, 4.16, 34.64], [2.64, 6.02, 34.26], [2.32, 4.43, 34.21], [0.03, 0.86, 33.1], [2.52, 3.91, 32.69], [4.81, 0.34, 31.59], [0.14, 7.39, 31.53], [3.28, 0.62, 31.16], [2.83, 4.36, 31.17], [4.35, 4.89, 31.06], [1.86, 5.56, 30.71], [0.34, 6.09, 30.6], [0.79, 1.19, 30.61], [2.64, 3.06, 30.25], [2.32, 1.48, 30.18], [0.0, 6.49, 29.08], [2.57, 1.03, 28.66], [4.5, 6.27, 27.56], [4.57, 4.7, 27.16], [2.99, 6.83, 27.45], [2.52, 1.64, 27.16], [3.97, 2.17, 26.71], [1.47, 2.86, 27.09], [0.07, 3.34, 26.45], [0.49, 7.12, 26.6], [2.14, 0.42, 26.17], [2.04, 7.43, 26.27], [2.51, 6.76, 24.91]], "largest_force_eV_per_A": 0.041}, "notes_on_the_results": {"known_limit": "The crystals have begun to react or mix, which the values include, where atoms have lost at least half of their shortest bonds to their own crystal and are bonded to the other: 1 O of Ga₂O₃ (from Ga to Si). Our DFT code often warns that a k-mesh, which is shifted off Γ, lacks the crystal's symmetry. For 107 bulk crystals with that warning, the HSE06 gaps were within 0.1 eV of VASP's. Its effect on the slabs is untested.", "warnings": ["The slab of SiO₂ carries a field, by which its levels are put 0.73 eV higher at the interface than in its middle. The values are less sure for that.", "Alone, the slab of SiO₂ has states deep in its gap, as a face that isn't fully reconstructed does. Its bare levels, the dipole and the work may therefore be far from a real surface's.", "The interface has rearranged, moving an atom of O in Ga₂O₃ by 2.5 Å. The work includes that, and another search could end elsewhere."]}, "run_times": ["structure search with the learned potential PET-MAD and D3 (140 atoms): 816 s on 16 vCPUs (AMD EPYC).", "r²SCAN+rVV10 potentials and edges of a bulk crystal in our DFT code, 2 runs (10 to 12 atoms): 4 to 5 s each on 16 vCPUs (AMD EPYC).", "HSE06 band edges of a bulk crystal in our DFT code, 2 runs (10 to 12 atoms): 7 to 8 s each on 16 vCPUs (AMD EPYC).", "r²SCAN+rVV10 relaxation of a slab in our DFT code, 3 runs (60 to 140 atoms): 50 to 369 s each on 16 vCPUs (AMD EPYC, Intel Xeon).", "r²SCAN+rVV10 single point of a slab in our DFT code, 3 runs (60 to 140 atoms): 58 to 103 s each on 16 vCPUs (AMD EPYC, Intel Xeon)."]}